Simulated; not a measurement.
{"series": "Local modes of N_O–Zr_Sc in bixbyite Sc₂O₃, by charge", "what_changes": "the charge", "about": "These values are gathered from the members' own records, and the series may have further members that aren't given here. A pair of members is compared in the methods that have both. The methods disagree on it if two put it in opposite orders, each by more than any stated margin, and it's otherwise too close to tell if one is within that margin. Signs are counted likewise. A percentage is null where the mean size is within the margin. Agreement between methods doesn't show that they're right.", "quantities": [{"quantity": "the harmonic wavenumber of the highest local vibrational mode of the defect's light atoms and their neighbours, in cm⁻¹", "methods_and_checks": ["Plane-wave PAW DFT in VASP, by finite displacements, in cells of 64 to 224 sites. Each method relaxes the defect itself, on one fixed lattice. A mode counts as local only outside the host's phonon bands, so a defect with none may still vibrate faster than one whose mode lies in a gap between them. Another method's value is for the mode that is highest in r²SCAN, though it may not be that method's own highest. It's r²SCAN's value times their ratio, which may be from a smaller cell or fewer k-points. A small v is a vacancy. For modes of heavier atoms, r²SCAN passed a check against 45 measured lines in semiconductors, with none in an oxide. It found no mode for one. Its harmonic values of the rest were 2.0% off on average and 9% at worst, and its changes between defects in one host were 8% off, with the right sign in 269 of the 270 that were over 3%. HSE06 was about 2% off, and PBEsol and RPBE 3 to 4% too low."], "members": [{"member": "-2", "note": "In r²SCAN it lies 3% above the host's phonon bands, but so near them that the longest longitudinal optical waves, which the cell lacks, may reach it. The light atom with the largest share is N (30%), which is nearest to Sc at 2.07 Å and Zr at 2.09 Å.", "r²SCAN": 723.0, "HSE06": 731.0, "PBEsol": 695.0, "RPBE": 712.0}, {"member": "0", "note": "In r²SCAN it lies 8% above the host's phonon bands. The light atom with the largest share is N (63%), which is nearest to Zr at 2.02 Å and Sc at 2.08 Å.", "r²SCAN": 756.0, "HSE06": 764.0, "PBEsol": 730.0, "RPBE": 747.0}], "agreement": {"margin": 10.0, "all methods": {"on_each_member's_sign": {"agree": 2, "disagree": 0}, "on_each_pair's_order": {"agree": 1, "disagree": 0}}, "HSE06 against r²SCAN": {"on_each_member's_sign": {"agree": 2, "disagree": 0}, "on_each_pair's_order": {"agree": 1, "disagree": 0}, "mean_difference": 8.0, "mean_absolute_difference_as_percent_of_the_mean_size": 1.1, "mean_absolute_difference_in_changes_between_members_as_percent_of_their_mean_size": 0.0}, "PBEsol against r²SCAN": {"on_each_member's_sign": {"agree": 2, "disagree": 0}, "on_each_pair's_order": {"agree": 1, "disagree": 0}, "mean_difference": -27.0, "mean_absolute_difference_as_percent_of_the_mean_size": 3.7, "mean_absolute_difference_in_changes_between_members_as_percent_of_their_mean_size": 6.1}, "RPBE against r²SCAN": {"on_each_member's_sign": {"agree": 2, "disagree": 0}, "on_each_pair's_order": {"agree": 1, "disagree": 0}, "mean_difference": -10.0, "mean_absolute_difference_as_percent_of_the_mean_size": 1.4, "mean_absolute_difference_in_changes_between_members_as_percent_of_their_mean_size": 6.1}}}]}